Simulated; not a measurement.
{"title": "Cl dissolved in Ti₂AlC, between its sites and at its vacancies", "series": ["Cl in conducting carbides, at vacancies", "Cl in conducting carbides, between the sites", "Light impurities in Ti₂AlC, at Al vacancies", "Light impurities in Ti₂AlC, at C vacancies", "Light impurities in Ti₂AlC, at Ti vacancies", "Light impurities in Ti₂AlC, between the sites"], "method": "Plane-wave PAW DFT in VASP 6.6.1, in a neutral periodic cell of the ideal crystal, of fixed size, with no spin–orbit coupling. The supercells have no spin, though PBEsol tested the guest's main structures for a moment. The learned potentials PET-OMat-S 1.0 and PET-MAD-S 1.6 proposed structures and shaped the optimiser's steps, and give none of the values. r²SCAN relaxed them with quicker settings: a coarse 2×2×2 k-mesh, a smearing of 0.2 eV, a cutoff of 400 eV, and softer PAW datasets, some with fewer semicore shells. Those also gave the guest's force constants, by central differences with the host held still. Its final energies are single points at 500 eV, with the recommended or harder datasets, on a 5×5×4 mesh in the coarse mesh's density (Harris's energy), extrapolated from a smearing of 0.1 eV to none. For those each structure was given any symmetry that it had within 0.1 Å, and stretched to those datasets' lattice, which was relaxed at 800 eV. r²SCAN+rVV10, PBEsol and RPBE gave single points at those structures on the coarse mesh, stretched to each one's own lattice (for r²SCAN+rVV10 only to first order, by the pressure), and take r²SCAN's correction for the mesh and its force constants. Each relaxed its own gases and elements.", "search": "Each potential relaxed the guest from starts all over the crystal and within 2.8 Å of each vacancy, and shook the lowest forms. Forms with a neighbour of another element in the vacancy, and the guest at that neighbour's site, were also sought. r²SCAN screened the unlike low ones by single points, and relaxed the likeliest. A lower form can be missed, and the guest meets no other defect or guest. Twenty random cases were searched again, harder and from another seed but with the same potentials. They gave no lower interstitial, and one trap that was 0.04 eV lower. ", "definitions": "A solution energy is that of putting one guest atom in the crystal, in the lowest form found, and is positive where that costs energy. It's static unless it has the zero-point energies, of the guest and the gas alone. At a vacancy the guest may take the empty site or lie beside it, and the removed atom joins its own pure element (face-centred cubic Al; diamond; hexagonal close-packed Ti), so those energies are lower in a crystal that is poor in that element, and the sites are not for one equilibrium. A binding energy is that gained when an interstitial guest meets a vacancy that is already there. A solubility is the guests per host atom in equilibrium with 1 bar of each named gas, for an ideal gas and guests that don't meet. Above about −2 it only says how far the guest's activity must fall for the solution to be dilute, and any compound that the guest forms with the host would cap it. Values at a temperature count the guest's own harmonic vibrations and its equivalent places, but not the host's vibrations, expansion, melting or changes of phase, which can be worth a decade or two. A relaxation volume is the defect's swelling of the crystal at a fixed shape: the rise in the cell's pressure times its volume, over the bulk modulus for an even scaling of the perfect crystal. A free crystal's can differ much where the crystal is anisotropic or its atoms shift under pressure, and a small one even in sign. The strain energy is roughly what the even swelling would release, and hasn't been taken off.", "known_errors": "We found no sound measurement for this sort of guest and host, so these values are unchecked. In tests, a still finer mesh moved solution and binding energies by up to 0.07 eV (6%) in eight cases, harder datasets at 600 eV by up to 0.04 eV (1%) in six, and a self-consistent density moved five solution energies by up to 0.03 eV (1%). Seventeen metals' vacancies were within 3% of a second program's. The fine mesh's own correction can be 0.6 eV (20 to 60%), so the other methods, which borrow it, aren't wholly independent. The cell's size wasn't tested. Relaxation volumes come from the coarse mesh, and were up to 12% off for five interstitials, and probably about 20% for copper's vacancy, though one doubtful test gave 50%.", "host": {"name": "Ti₂AlC", "structure": "layered MAX phase", "space_group": "P6_3/mmc (194)", "r²SCAN lattice constants, Å": [3.057, 3.057, 13.713], "r²SCAN bulk modulus, under a uniform stretch with no relaxation, GPa": 170, "supercell": "128 sites, about 12 Å or more from their images", "formation energy, eV per atom": {"r²SCAN": -0.82, "r²SCAN+rVV10": -0.82, "PBEsol": -0.76, "RPBE": -0.73}, "r²SCAN mean Bader charges, e": {"Ti": 1.42, "Al": -0.82, "C": -2.02}}, "forms": {"as an interstitial": {"solution energy, eV": {"from Cl₂ gas": {"static": {"r²SCAN": 0.71, "r²SCAN+rVV10": 0.54, "PBEsol": 0.58, "RPBE": 1.17}, "with zero-point energies": {"r²SCAN": 0.75, "r²SCAN+rVV10": 0.57, "PBEsol": 0.62, "RPBE": 1.21}}, "from HCl, leaving H₂": {"static": {"r²SCAN": 1.69, "r²SCAN+rVV10": 1.5, "PBEsol": 1.52, "RPBE": 2.08}, "with zero-point energies": {"r²SCAN": 1.69, "r²SCAN+rVV10": 1.51, "PBEsol": 1.52, "RPBE": 2.09}}}, "agreement": "r²SCAN, r²SCAN+rVV10, PBEsol and RPBE put the static solution energy from Cl₂ gas from 0.54 to 1.17 eV, a spread of 89% of r²SCAN's value.", "log₁₀ of the solubility in this form": {"under Cl₂": {"100 °C": {"r²SCAN": -15.3, "r²SCAN+rVV10": -12.9, "PBEsol": -13.5, "RPBE": -21.5}, "400 °C": {"r²SCAN": -10.8, "r²SCAN+rVV10": -9.5, "PBEsol": -9.8, "RPBE": -14.3}, "800 °C": {"r²SCAN": -8.7, "r²SCAN+rVV10": -7.8, "PBEsol": -8.0, "RPBE": -10.8}}, "under HCl and H₂": {"100 °C": {"r²SCAN": -28.6, "r²SCAN+rVV10": -26.1, "PBEsol": -26.3, "RPBE": -34.0}, "400 °C": {"r²SCAN": -18.4, "r²SCAN+rVV10": -17.0, "PBEsol": -17.1, "RPBE": -21.3}, "800 °C": {"r²SCAN": -13.5, "r²SCAN+rVV10": -12.7, "PBEsol": -12.7, "RPBE": -15.4}}}, "r²SCAN's lowest form": {"form": "The guest lies 1.76 Å from the nearest site, which is one of Al.", "guest's nearest atoms' distances, Å": {"Ti": [2.29, 2.29], "Al": [2.39, 2.39, 2.39]}, "guest's Bader charge, e": -1.28, "guest's Bader volume, Å³": 19.8, "quanta of the guest's vibrations, meV": [28, 28, 47], "relaxation volume, Å³": 10.6, "strain energy of the fixed cell, eV": 0.03, "atoms around the guest (x y z from it, Å)": "Ti 0.00 0.00 2.29; Ti 0.00 0.00 -2.29; Al -2.07 -1.19 0.00; Al 2.07 -1.19 0.00; Al 0.00 2.39 0.00; Al 0.00 -3.54 0.00; Al -3.07 1.77 0.00; Al 3.07 1.77 0.00"}}, "at the Al vacancy": {"lone vacancy's formation energy, eV": {"r²SCAN": 3.06, "r²SCAN+rVV10": 3.17, "PBEsol": 3.02, "RPBE": 2.76}, "solution energy, with the making of the vacancy, eV": {"from Cl₂ gas": {"static": {"r²SCAN": 0.12, "r²SCAN+rVV10": -0.02, "PBEsol": 0.01, "RPBE": 0.49}, "with zero-point energies": {"r²SCAN": 0.14, "r²SCAN+rVV10": -0.01, "PBEsol": 0.03, "RPBE": 0.51}}, "from HCl, leaving H₂": {"static": {"r²SCAN": 1.1, "r²SCAN+rVV10": 0.95, "PBEsol": 0.95, "RPBE": 1.4}, "with zero-point energies": {"r²SCAN": 1.08, "r²SCAN+rVV10": 0.93, "PBEsol": 0.93, "RPBE": 1.39}}}, "binding energy, eV": {"static": {"r²SCAN": 3.65, "r²SCAN+rVV10": 3.72, "PBEsol": 3.59, "RPBE": 3.44}, "with zero-point energies": {"r²SCAN": 3.67, "r²SCAN+rVV10": 3.74, "PBEsol": 3.61, "RPBE": 3.46}}, "agreement": "r²SCAN, r²SCAN+rVV10, PBEsol and RPBE put the static binding energy from 3.44 to 3.72 eV, a spread of 8% of r²SCAN's value.", "log₁₀ of the vacancies per host atom that would trap half of the guests": {"100 °C": {"r²SCAN": -50.9, "r²SCAN+rVV10": -51.8, "PBEsol": -50.0, "RPBE": -48.0}, "400 °C": {"r²SCAN": -28.9, "r²SCAN+rVV10": -29.4, "PBEsol": -28.4, "RPBE": -27.3}, "800 °C": {"r²SCAN": -18.7, "r²SCAN+rVV10": -19.0, "PBEsol": -18.4, "RPBE": -17.7}}, "in r²SCAN": {"form": "The guest is on a site of Al, 0.35 Å from its centre.", "guest's nearest atoms' distances, Å": {"Ti": [2.6, 2.6, 2.6, 3.16, 3.16, 3.16], "Al": [3.33, 3.33, 3.33, 3.33, 3.33, 3.33]}, "guest's Bader charge, e": -0.92, "guest's Bader volume, Å³": 22.6, "quanta of the guest's vibrations, meV": [18, 22, 22], "relaxation volume, Å³": -0.1, "strain energy of the fixed cell, eV": 0.0, "atoms around the guest (x y z from it, Å)": "Ti 0.00 1.79 -1.88; Ti 1.55 -0.89 -1.88; Ti -1.55 -0.89 -1.88; Ti 0.00 1.82 2.59; Ti 1.58 -0.91 2.59; Ti -1.58 -0.91 2.59; Al 1.59 -2.90 0.35; Al -1.72 2.83 0.35; Al -1.59 -2.90 0.35; Al -3.31 0.07 0.35; Al 1.72 2.83 0.35; Al 3.31 0.07 0.35; C 1.52 0.88 -3.02; C -1.52 0.88 -3.02; C 0.00 -1.76 -3.02"}}, "at the C vacancy": {"lone vacancy's formation energy, eV": {"r²SCAN": 3.38, "r²SCAN+rVV10": 3.4, "PBEsol": 3.17, "RPBE": 3.0}, "solution energy, with the making of the vacancy, eV": {"from Cl₂ gas": {"static": {"r²SCAN": 1.67, "r²SCAN+rVV10": 1.46, "PBEsol": 1.2, "RPBE": 2.05}, "with zero-point energies": {"r²SCAN": 1.72, "r²SCAN+rVV10": 1.51, "PBEsol": 1.25, "RPBE": 2.11}}, "from HCl, leaving H₂": {"static": {"r²SCAN": 2.64, "r²SCAN+rVV10": 2.42, "PBEsol": 2.13, "RPBE": 2.96}, "with zero-point energies": {"r²SCAN": 2.66, "r²SCAN+rVV10": 2.45, "PBEsol": 2.16, "RPBE": 2.99}}}, "binding energy, eV": {"static": {"r²SCAN": 2.43, "r²SCAN+rVV10": 2.48, "PBEsol": 2.55, "RPBE": 2.12}, "with zero-point energies": {"r²SCAN": 2.41, "r²SCAN+rVV10": 2.46, "PBEsol": 2.53, "RPBE": 2.1}}, "agreement": "r²SCAN, r²SCAN+rVV10, PBEsol and RPBE put the static binding energy from 2.12 to 2.55 eV, a spread of 18% of r²SCAN's value.", "log₁₀ of the vacancies per host atom that would trap half of the guests": {"100 °C": {"r²SCAN": -32.9, "r²SCAN+rVV10": -33.6, "PBEsol": -34.5, "RPBE": -28.7}, "400 °C": {"r²SCAN": -18.3, "r²SCAN+rVV10": -18.7, "PBEsol": -19.2, "RPBE": -16.0}, "800 °C": {"r²SCAN": -11.5, "r²SCAN+rVV10": -11.8, "PBEsol": -12.1, "RPBE": -10.1}}, "in r²SCAN": {"form": "The guest is on a site of C, 0.0 Å from its centre.", "guest's nearest atoms' distances, Å": {"Ti": [2.28, 2.28, 2.28, 2.28, 2.28, 2.28]}, "guest's Bader charge, e": -1.19, "guest's Bader volume, Å³": 15.9, "quanta of the guest's vibrations, meV": [43, 51, 51], "relaxation volume, Å³": 5.1, "strain energy of the fixed cell, eV": 0.01, "atoms around the guest (x y z from it, Å)": "Ti 0.00 -1.92 -1.24; Ti -1.66 0.96 -1.24; Ti 1.66 0.96 -1.24; Ti -1.66 -0.96 1.24; Ti 1.66 -0.96 1.24; Ti 0.00 1.92 1.24; C 1.53 -2.66 0.00; C -1.53 2.66 0.00; C -1.53 -2.66 0.00; C -3.07 0.00 0.00; C 1.53 2.66 0.00; C 3.07 0.00 0.00"}}, "at the Ti vacancy": {"lone vacancy's formation energy, eV": {"r²SCAN": 4.54, "r²SCAN+rVV10": 4.66, "PBEsol": 4.5, "RPBE": 4.2}, "solution energy, with the making of the vacancy, eV": {"from Cl₂ gas": {"static": {"r²SCAN": 1.6, "r²SCAN+rVV10": 1.48, "PBEsol": 1.5, "RPBE": 1.93}, "with zero-point energies": {"r²SCAN": 1.62, "r²SCAN+rVV10": 1.5, "PBEsol": 1.52, "RPBE": 1.95}}, "from HCl, leaving H₂": {"static": {"r²SCAN": 2.57, "r²SCAN+rVV10": 2.45, "PBEsol": 2.44, "RPBE": 2.83}, "with zero-point energies": {"r²SCAN": 2.56, "r²SCAN+rVV10": 2.43, "PBEsol": 2.43, "RPBE": 2.82}}}, "binding energy, eV": {"static": {"r²SCAN": 3.65, "r²SCAN+rVV10": 3.72, "PBEsol": 3.58, "RPBE": 3.45}, "with zero-point energies": {"r²SCAN": 3.67, "r²SCAN+rVV10": 3.73, "PBEsol": 3.59, "RPBE": 3.47}}, "agreement": "r²SCAN, r²SCAN+rVV10, PBEsol and RPBE put the static binding energy from 3.45 to 3.72 eV, a spread of 7% of r²SCAN's value.", "log₁₀ of the vacancies per host atom that would trap half of the guests": {"100 °C": {"r²SCAN": -50.4, "r²SCAN+rVV10": -51.3, "PBEsol": -49.4, "RPBE": -47.6}, "400 °C": {"r²SCAN": -28.4, "r²SCAN+rVV10": -28.9, "PBEsol": -27.8, "RPBE": -26.8}, "800 °C": {"r²SCAN": -18.2, "r²SCAN+rVV10": -18.5, "PBEsol": -17.8, "RPBE": -17.2}}, "the lone vacancy, in r²SCAN": "Its lowest form found isn't the plain one. Site with no atom of its own within 0.7 Å: Al (2.9 Å from the emptied site). An atom of Al (0.1 Å from the emptied site) stands on a site of Ti.", "in r²SCAN": {"form": "The guest is on a site of Al, 0.48 Å from its centre. An atom of Al (3.4 Å from the guest) stands on a site of Ti.", "guest's nearest atoms' distances, Å": {"Ti": [2.51, 2.51, 2.52]}, "guest's Bader charge, e": -0.91, "guest's Bader volume, Å³": 22.2, "quanta of the guest's vibrations, meV": [23, 24, 26], "relaxation volume, Å³": 0.2, "strain energy of the fixed cell, eV": 0.0, "atoms around the guest (x y z from it, Å)": "Ti 0.00 1.78 -1.77; Ti 1.54 -0.89 -1.77; Ti -1.55 -0.89 -1.78; Ti -0.01 1.82 2.73; Ti 1.57 -0.92 2.73; Al 1.69 2.81 0.48; Al 3.28 0.06 0.48; Al -3.29 0.06 0.48; Al -1.59 -2.88 0.48; Al 1.58 -2.89 0.48; Al -1.71 2.82 0.48; C 1.52 0.88 -2.91; C -1.53 0.88 -2.91; C 0.00 -1.76 -2.91; Al -1.66 -0.96 2.83"}}}, "run_times": ["a perfect crystal, relaxed in r²SCAN in VASP, 5 runs (1 to 8 atoms): 50 to 968 s each on 32 vCPUs (AMD EPYC).", "a perfect crystal, relaxed in PBEsol in VASP, 4 runs (1 to 8 atoms): 27 to 442 s each on 32 vCPUs (AMD EPYC).", "a perfect crystal, relaxed in RPBE in VASP, 4 runs (1 to 8 atoms): 27 to 431 s each on 32 vCPUs (AMD EPYC, Intel Xeon).", "a perfect crystal, relaxed in r²SCAN+rVV10 in VASP, 4 runs (1 to 8 atoms): 52 to 837 s each on 32 vCPUs (AMD EPYC).", "a reference gas, relaxed in r²SCAN in VASP, with its vibrations, 3 runs (2 atoms): 197 to 272 s each on 16 vCPUs (AMD EPYC).", "a reference gas, relaxed in PBEsol in VASP, with its vibrations, 3 runs (2 atoms): 118 to 195 s each on 16 vCPUs (AMD EPYC).", "a reference gas, relaxed in RPBE in VASP, with its vibrations, 3 runs (2 atoms): 90 to 118 s each on 16 vCPUs (AMD EPYC).", "a reference gas, relaxed in r²SCAN+rVV10 in VASP, with its vibrations, 3 runs (2 atoms): 550 to 918 s each on 16 vCPUs (AMD EPYC).", "single points in r²SCAN and r²SCAN+rVV10 in VASP, with Bader charges by critic2, and r²SCAN's levels on the fine mesh, 12 runs (127 to 129 atoms): 1,957 to 11,364 s each on 32 vCPUs (AMD EPYC, Intel Xeon).", "a PBEsol single point in VASP, on the coarse mesh, 12 runs (127 to 129 atoms): 731 to 1,529 s each on 16 vCPUs (AMD EPYC, Intel Xeon).", "a RPBE single point in VASP, on the coarse mesh, 12 runs (127 to 129 atoms): 844 to 1,309 s each on 16 vCPUs (AMD EPYC, Intel Xeon).", "a search for forms and paths with the learned potential PET-OMat-S 1.0, which only proposes structures (129 atoms): 1,038 s on 8 vCPUs (AMD EPYC).", "a search for forms and paths with the learned potential PET-MAD-S 1.6, which only proposes structures (129 atoms): 1,333 s on 8 vCPUs (AMD EPYC).", "the choice of the next runs, with any further paths from the learned potential PET-OMat-S 1.0, 15 runs: 3 to 611 s each on 4 vCPUs (AMD EPYC, Intel Xeon).", "a r²SCAN single point in VASP, to screen a proposed structure, 77 runs (127 to 129 atoms): 547 to 1,710 s each on 16 vCPUs (AMD EPYC, Intel Xeon).", "a r²SCAN relaxation in VASP, with the guest's force constants, 7 runs (128 to 129 atoms): 1,888 to 5,171 s each on 32 vCPUs (AMD EPYC, Intel Xeon).", "a r²SCAN search for a saddle in VASP, with the guest's force constants and a descent to its ends, 10 runs (129 atoms): 1,049 to 11,922 s each on 32 vCPUs (AMD EPYC, Intel Xeon).", "a r²SCAN search for a saddle in VASP, from an elastic band, with the guest's force constants and a descent to its ends, 2 runs (129 atoms): 7,003 to 10,896 s each on 32 vCPUs (AMD EPYC, Intel Xeon).", "PBEsol single points in VASP, with and without spin, 5 runs (128 to 129 atoms): 1,215 to 2,746 s each on 16 vCPUs (AMD EPYC, Intel Xeon).", "a search for single sites' forms with the learned potential PET-MAD-S 1.6, which only proposes structures, 3 runs (127 atoms): 262 to 578 s each on 4 vCPUs (AMD EPYC).", "a search for single sites' forms with the learned potential PET-OMat-S 1.0, which only proposes structures, 6 runs (127 atoms): 17 to 530 s each on 4 vCPUs (AMD EPYC, Intel Xeon).", "a r²SCAN relaxation in VASP, 3 runs (127 atoms): 883 to 1,809 s each on 32 vCPUs (AMD EPYC).", "a search for the guest's forms at a vacancy with the learned potential PET-OMat-S 1.0, which only proposes structures, 6 runs (128 atoms): 124 to 392 s each on 8 vCPUs (AMD EPYC, Intel Xeon).", "a search for the guest's forms at a vacancy with the learned potential PET-MAD-S 1.6, which only proposes structures, 3 runs (128 atoms): 239 to 542 s each on 8 vCPUs (AMD EPYC)."]}